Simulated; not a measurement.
{"formula": "CoTaSe4", "space_group": "Pmn2_1", "property": "plasma frequency and Fermi velocity", "method": {"name": "r²SCAN+rVV10", "program": "The DFT code and BoltzTraP2 26.3.1", "known_error": "In our tests on 28 metals, its plasma frequencies missed the measured ones by 13% in the median and were mostly too high, most of all in the magnets Fe and FeSn, at 1.7 and 2.6 times the measured."}, "notes": ["BoltzTraP2 interpolated the bands from 3608 irreducible k-points. The sums over the Fermi surface are at 300 K, without spin–orbit coupling. The plasma frequency is Drude's, unscreened. All electrons are taken to have one mean free path λ, which isn't calculated. Correlations that make electrons heavier are left out."], "caution": "Some of these results are doubtful; see the notes after them.", "structure": {"cell": {"a": 3.489, "b": 11.709, "c": 12.28}, "sites": [["Co", "2a", 0, 0.0311, 0], ["Co", "2a", 0, 0.2359, 0.4927], ["Ta", "2a", 0, 0.5553, 0.994], ["Ta", "2a", 0, 0.7598, 0.4994], ["Se", "2a", 0, 0.0587, 0.4008], ["Se", "2a", 0, 0.1774, 0.861], ["Se", "2a", 0, 0.3543, 0.1129], ["Se", "2a", 0, 0.3818, 0.632], ["Se", "2a", 0, 0.5588, 0.3818], ["Se", "2a", 0, 0.7097, 0.8627], ["Se", "2a", 0, 0.854, 0.0916], ["Se", "2a", 0, 0.9149, 0.6304]], "relaxed_in": "r²SCAN+rVV10", "starting_structure": "a guess, made by putting other elements into another crystal's structure, and relaxing or resizing it with learned potentials"}, "values": {"plasma_frequency_eV": 0.48, "rms_fermi_velocity_1e5_m_per_s": 1.51, "resistivity_times_mean_free_path_1e-16_ohm_m2": 359, "lowest_plasma_frequency_eV": 0.18, "highest_plasma_frequency_eV": 0.74, "resistivity_times_mean_free_path_along_best_axis_1e-16_ohm_m2": 165, "resistivity_times_mean_free_path_along_worst_axis_1e-16_ohm_m2": null}, "ground_state": {"method": "r²SCAN+rVV10", "program": "dft", "energy_above_hull_meV_per_atom": 0, "magnetic_order": "none"}, "notes_on_the_results": {"notes": ["The plasma frequency is 0.74 eV along a, 0.35 along b and 0.18 along c, with a root mean square of 0.48. On their own k-mesh, these sums have 0.081 states per eV and atom at the Fermi level.", "The resistivity times λ is 165 × 10⁻¹⁶ Ω m² along a, 598 along b and 1700 along c, with a harmonic mean of 359. A product of over 999 isn't given as a value, since it is only rough, and the k-mesh's noise can make it far too low.", "A plasma frequency under 0.2 eV may be mostly the k-mesh's noise.", "In this method it has few carriers, whose number rests on a slight overlap of the bands, so these figures are only rough.", "The remaining notes are on the crystal's structure and ground state.", "The ground state's bands, in r²SCAN+rVV10, touch or overlap only slightly, and that functional can close a real gap."]}, "run_times": {"this_property": ["r²SCAN+rVV10 single point with band energies, 16 runs (24 atoms, 108 k-points): from 48 s (bands at 40 k-points) to 7.0 min (bands at 722 k-points) on 16 vCPUs (AMD EPYC), summing to 72 min.", "BoltzTraP2, band interpolation and Boltzmann transport, 5 runs (24 atoms, 9 bands): from 2 s (40 irreducible k-points) to 10 s (1,368 irreducible k-points) on 4 vCPUs (Intel Xeon), summing to 21 s.", "BoltzTraP2, band interpolation and Boltzmann transport (24 atoms, 9 bands, 3,608 irreducible k-points): 46 s on 32 vCPUs (AMD EPYC).", "Together these used 20 vCPU-hours."]}}